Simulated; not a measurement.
{"material": "I4₁/a SrMoO₄(001) on F-43m SiGe(110)", "family": "junctions of semiconductors and insulators", "design": {"substrate": "SiGe", "film": "SrMoO4", "fit": 1}, "method": "One abrupt interface between two stoichiometric slabs in vacuum, at 0 K, with the film strained to the substrate. Indices are on the axes of each space group's standard setting. Each crystal was relaxed beforehand in r²SCAN+rVV10 in VASP. The learned potential PET-MAD ranked its faces and endings, and with D3 chose the arrangement, and but for magnetic metals and some other magnets set the film's thinning and inner displacements and each slab's far face, which DFT holds as they are. r²SCAN+rVV10 in our DFT code (PAW, 480 eV, dipole correction) relaxed up to 6 Å on each side of the interface, and the same atoms of each slab alone, for up to three pairs of endings. The values are those of the pair with the highest work of separation less the cost of its two cuts, which is the potential's less what the bare slabs gain in DFT. Band edges are those of the unstrained bulk crystals in HSE06, plus any spin–orbit shift from r²SCAN in VASP, lined up by the atoms' potentials in each slab's middle, and followed to the interface along any field there.", "check_against_measurements": {"summary": "The valence offsets were compared with published measurements on 103 pairs, whatever face was measured, and the conduction offsets on 40, many of them derived from measured gaps. They were 0.91 and 0.93 eV off (root mean square). Half of the valence offsets were within 0.38 eV, but 19 missed by over 1 eV, and the worst by 3.9 eV. Sorted afterwards, those with a face that is said to be made neutral by a partly filled plane, or with a warning of a field, did no better than predicting no change, and those with a gap of over 6 eV were about 1.2 eV off. The work and the dipole are unchecked. About a fifth of the library was added after this comparison: most of its magnets, ordered alloys and semimetals, every crystal of over 24 atoms, and those with Pr, Nd or a noble gas.", "properties": {"valence offset": {"bar": "missed, with a mean error in a change of 0.92 eV, against a bar of 0.35 and 1.76 for predicting no change", "least_change_taken_as_resolved": "0.95 eV"}, "conduction offset": {"bar": "missed, with a mean error in a change of 0.70 eV, against a bar of 0.35 and 1.42 for predicting no change", "least_change_taken_as_resolved": "0.95 eV"}}}, "known_limit": "Our DFT code often warns that a k-mesh, which is shifted off Γ, lacks the crystal's symmetry. For 107 bulk crystals with that warning, the HSE06 gaps were within 0.1 eV of VASP's. Its effect on the slabs is untested.", "warnings": ["Nothing tests how far the two crystals would react in time, or whether this interface could be grown. Other faces, endings or oxygen contents can give very different values."], "caution": "Some of these results are doubtful; see the notes after them.", "substrate": {"formula": "SiGe", "space_group": "F-43m", "lattice_lengths_A": [5.53, 5.53, 5.53], "face": "(110)", "cells_in_the_ending": 1, "outer_planes_before_relaxing": "SiGe, SiGe at 2.0 Å", "on_the_relaxed_bare_face": "each element's outermost atom lies at a depth of 0.0 Å for Ge and 0.8 Å for Si", "hse06_gap_eV": 1.01, "r2scan_rvv10_gap_without_spin_orbit_coupling_eV": 0.72, "spin_orbit_coupling_included": true, "bare_ionisation_energy_eV": 5.16, "bare_electron_affinity_eV": 4.15}, "film": {"formula": "SrMoO4", "space_group": "I4_1/a", "lattice_lengths_A": [5.392, 5.392, 11.893], "face": "(001)", "cells_in_the_ending": 1, "outer_planes_before_relaxing": "O₂, SrMo at 1.0 Å, O₂ at 2.0 Å, O₂ at 3.0 Å", "on_the_relaxed_bare_face": "each element's outermost atom lies at a depth of 0.0 Å for O, 0.9 Å for Sr and 1.0 Å for Mo", "note": "The lattice lengths are the unstrained crystal's, and the bare levels the strained film's.", "hse06_gap_eV": 5.18, "r2scan_rvv10_gap_without_spin_orbit_coupling_eV": 4.1, "spin_orbit_coupling_included": true, "bare_ionisation_energy_eV": 8.12, "bare_electron_affinity_eV": 2.94}, "fit": "3 cells of SrMoO₄(001) on 4 of SiGe(110), with [110] along [1-10], in 86.5 Å² and 230 atoms; the film is strained by +2.6% and −3.3% in the plane and +0.7% along its normal", "values": {"valence_offset_eV": -4.13, "conduction_offset_eV": 0.04, "work_of_separation_J_per_m2": 0.87, "shortest_distance_across_A": 1.69, "interface_dipole_eV": -1.17, "alignment": "between types I and II, as the two conduction edges are nearly level"}, "standard_errors": {}, "definitions": {"valence_offset_eV": "The film's valence edge less the substrate's.", "conduction_offset_eV": "The film's conduction edge less the substrate's.", "work_of_separation_J_per_m2": "The energy to part the interface into two relaxed slabs, with the film still strained.", "shortest_distance_across_A": "The shortest distance between an atom of the substrate and one of the film.", "interface_dipole_eV": "How far joining raises the film's levels against the substrate's, from where a common vacuum level puts them."}, "search": ["the learned potential PET-MAD, with D3's dispersion, relaxed 32 placings, and has a work of separation of 0.96 J/m² for this one", "SiGe ends, before relaxing and in one cell of its face, in SiGe, SiGe at 2.0 Å", "SrMoO₄ ends, before relaxing and in one cell of its face, in O₂, SrMo at 1.0 Å, O₂ at 2.0 Å, O₂ at 3.0 Å", "the far face of SiGe, away from the interface, is capped with hydrogen, which the count of atoms includes"], "other_endings": [], "bonding": "shortest distance across 1.69 Å (O–Si, the film's atom first); contacts within 1.17 times their covalent radii and 0.7 Å of both atoms' shortest: O–Si 4.6 per nm² at 1.69–1.74 Å, Mo–Ge 3.5 per nm² at 2.89–3.10 Å, Sr–Ge 4.6 per nm² at 3.08–3.47 Å", "structure": {"cell_A": [[-7.821, 0.0, 0.0], [-3.911, -11.061, 0.0], [0.0, 0.0, 57.6]], "symbols": "Ge Si Ge Si Ge Si Ge Si Ge Si Ge Si Ge Si Ge Si Ge Si Ge Si Ge Si Ge Si H H Ge Si Ge Si Ge Si Ge Si Ge Si Ge Si Ge Si Ge Si Ge Si Ge Si Ge Si Ge Si H H Ge Si Ge Si Ge Si Ge Si Ge Si Ge Si Ge Si Ge Si Ge Si Ge Si Ge Si Ge Si H H Ge Si Ge Si Ge Si Ge Si Ge Si Ge Si Ge Si Ge Si Ge Si Ge Si Ge Si Ge Si H H O O Sr Mo O O O O Sr Mo O O O O Sr Mo O O O O Sr Mo O O O O Sr Mo O O O O Sr Mo O O O O Sr Mo O O O O Sr Mo O O O O Sr Mo O O O O Sr Mo O O O O Sr Mo O O O O Sr Mo O O O O Sr Mo O O O O Sr Mo O O O O Sr Mo O O O O Sr Mo O O O O Sr Mo O O O O Sr Mo O O O O Sr Mo O O O O Sr Mo O O O O Sr Mo O O", "substrate_atoms": 104, "positions_from_the_learned_potential_A": [[-5.86, -2.78, 7.92], [-3.9, -4.13, 7.9], [-7.81, -5.53, 9.83], [-5.86, -1.38, 9.83], [-5.86, -2.76, 11.79], [-7.82, -4.15, 11.79], [-7.82, -5.53, 13.74], [-5.87, -1.38, 13.74], [-5.87, -2.77, 15.7], [-7.82, -4.15, 15.7], [-7.82, -0.0, 17.65], [-5.87, -1.38, 17.65], [-5.87, -2.77, 19.61], [-7.82, -4.15, 19.61], [-7.82, -5.53, 21.56], [-5.87, -1.38, 21.56], [-5.87, -2.77, 23.52], [-7.82, -4.15, 23.52], [-7.82, -5.47, 25.54], [-5.89, -1.46, 25.54], [-5.88, -2.75, 27.62], [-7.83, -4.23, 27.66], [-7.89, -5.79, 29.54], [-5.65, -1.07, 29.42], [-5.86, -1.89, 6.66], [-3.9, -5.01, 6.69], [-1.95, -2.78, 7.92], [-7.81, -4.13, 7.9], [-3.9, -5.53, 9.83], [-1.95, -1.38, 9.83], [-1.95, -2.76, 11.79], [-3.91, -4.15, 11.79], [-3.91, -5.53, 13.74], [-1.96, -1.38, 13.74], [-1.96, -2.77, 15.7], [-3.91, -4.15, 15.7], [-3.91, -0.0, 17.65], [-1.96, -1.38, 17.65], [-1.96, -2.77, 19.61], [-3.91, -4.15, 19.61], [-3.91, -5.53, 21.56], [-1.96, -1.38, 21.56], [-1.96, -2.77, 23.52], [-3.91, -4.15, 23.52], [-3.9, -5.46, 25.48], [-1.95, -1.46, 25.55], [-1.94, -2.76, 27.62], [-3.93, -4.12, 27.48], [-4.04, -5.63, 29.25], [-1.97, -1.02, 29.38], [-1.95, -1.89, 6.66], [-7.81, -5.01, 6.69], [-5.86, -8.31, 7.92], [-3.9, -9.66, 7.9], [-7.81, -11.06, 9.83], [-5.86, -6.91, 9.83], [-5.86, -8.29, 11.79], [-7.82, -9.68, 11.79], [-3.91, 0.0, 13.74], [-5.87, -6.91, 13.74], [-5.87, -8.3, 15.7], [-7.82, -9.68, 15.7], [-7.82, -5.53, 17.65], [-5.87, -6.91, 17.65], [-5.87, -8.3, 19.61], [-7.82, -9.68, 19.61], [-3.91, 0.0, 21.56], [-5.87, -6.91, 21.56], [-5.87, -8.3, 23.52], [-7.82, -9.68, 23.52], [-3.92, -0.08, 25.44], [-5.85, -6.85, 25.44], [-5.84, -8.37, 27.24], [-7.83, -9.63, 27.27], [-7.75, -10.62, 29.36], [-5.91, -7.09, 29.22], [-5.86, -7.42, 6.66], [-3.9, -10.54, 6.69], [-9.77, -8.31, 7.92], [-7.81, -9.66, 7.9], [-11.72, -11.06, 9.83], [-9.77, -6.91, 9.83], [-9.77, -8.29, 11.79], [-3.91, -9.68, 11.79], [0.0, 0.0, 13.74], [-9.78, -6.91, 13.74], [-9.78, -8.3, 15.7], [-3.91, -9.68, 15.7], [-3.91, -5.53, 17.65], [-9.78, -6.91, 17.65], [-9.78, -8.3, 19.61], [-3.91, -9.68, 19.61], [0.0, 0.0, 21.56], [-9.78, -6.91, 21.56], [-9.78, -8.3, 23.52], [-3.91, -9.68, 23.52], [-7.83, -0.07, 25.43], [-9.78, -6.86, 25.45], [-9.82, -8.34, 27.29], [-3.9, -9.75, 27.36], [-3.83, -10.78, 29.47], [-9.95, -6.99, 29.24], [-9.77, -7.42, 6.66], [-7.81, -10.54, 6.69], [-7.89, -2.42, 50.94], [-8.38, -6.98, 50.94], [-8.13, -4.7, 49.93], [-4.22, -4.7, 49.93], [-2.69, -4.4, 49.03], [-5.75, -5.0, 49.02], [-7.66, -3.19, 47.97], [-8.6, -6.21, 47.96], [-2.26, -2.86, 47.02], [-10.08, -6.55, 47.04], [-2.62, -5.15, 46.02], [-5.82, -4.26, 46.02], [-7.75, -6.11, 45.02], [-8.51, -3.29, 45.02], [-4.22, -4.7, 44.01], [-8.13, -4.7, 44.02], [-6.69, -4.34, 43.04], [-9.56, -5.06, 43.04], [-7.61, -6.91, 42.01], [-8.64, -2.49, 42.0], [-10.08, -6.55, 41.03], [-2.26, -2.86, 41.03], [-6.56, -5.14, 40.02], [-1.88, -4.27, 40.02], [-7.75, -2.43, 39.03], [-8.51, -6.98, 39.03], [-8.13, -4.7, 38.03], [-4.22, -4.7, 38.03], [-2.78, -4.34, 37.06], [-5.65, -5.06, 37.05], [-7.63, -3.18, 36.12], [-8.66, -6.14, 35.92], [-2.33, -2.85, 35.14], [-10.11, -6.56, 34.98], [-2.78, -5.14, 34.05], [-5.84, -4.23, 34.14], [-7.7, -6.03, 32.89], [-8.5, -3.23, 33.41], [-4.46, -4.48, 32.08], [-8.27, -4.49, 32.16], [-6.97, -3.63, 31.29], [-2.02, -4.53, 31.39], [-3.98, -6.11, 50.94], [-4.46, -10.67, 50.94], [-4.22, -8.39, 49.93], [-8.13, -8.39, 49.93], [-6.6, -8.08, 49.03], [-9.66, -8.69, 49.02], [-3.74, -6.88, 47.97], [-4.69, -9.89, 47.96], [-6.17, -6.55, 47.02], [-6.17, -10.23, 47.04], [-6.53, -8.84, 46.02], [-9.73, -7.95, 46.02], [-3.84, -9.8, 45.02], [-4.6, -6.98, 45.02], [-8.13, -8.39, 44.01], [-4.22, -8.39, 44.02], [-10.6, -8.02, 43.04], [-5.65, -8.75, 43.04], [-11.52, -10.6, 42.01], [-4.73, -6.18, 42.0], [-6.17, -10.23, 41.03], [-6.17, -6.55, 41.03], [-10.47, -8.83, 40.02], [-5.79, -7.96, 40.02], [-3.84, -6.11, 39.03], [-4.6, -10.67, 39.03], [-4.22, -8.39, 38.03], [-8.13, -8.39, 38.03], [-6.69, -8.02, 37.06], [-9.56, -8.75, 37.05], [-3.74, -7.04, 35.89], [-4.72, -9.95, 35.74], [-6.23, -6.5, 35.07], [-6.18, -10.21, 34.79], [-6.52, -8.71, 33.91], [-9.66, -7.93, 33.93], [-3.8, -9.74, 32.67], [-4.36, -7.03, 32.51], [-8.01, -8.27, 31.94], [-4.03, -8.44, 31.52], [-10.22, -7.98, 30.68], [-5.69, -8.2, 30.55], [-7.89, -9.8, 50.94], [-4.46, -3.29, 50.94], [-4.22, -1.01, 49.93], [-8.13, -1.01, 49.93], [-6.6, -0.71, 49.03], [-1.83, -1.31, 49.02], [-7.66, -10.57, 47.97], [-4.69, -2.52, 47.96], [-10.08, -10.24, 47.02], [-6.17, -2.86, 47.04], [-6.53, -1.46, 46.02], [-1.9, -0.57, 46.02], [-3.84, -2.43, 45.02], [-8.51, -10.67, 45.02], [-8.13, -1.02, 44.01], [-4.22, -1.02, 44.02], [-2.78, -0.65, 43.04], [-5.65, -1.38, 43.04], [-3.7, -3.22, 42.01], [-8.64, -9.87, 42.0], [-6.17, -2.86, 41.03], [-10.08, -10.23, 41.03], [-2.65, -1.45, 40.02], [-5.79, -0.58, 40.02], [-7.75, -9.8, 39.03], [-4.6, -3.29, 39.03], [-4.22, -1.02, 38.03], [-8.13, -1.02, 38.03], [-6.69, -0.65, 37.06], [-1.74, -1.38, 37.05], [-7.58, -10.63, 35.78], [-4.72, -2.5, 36.09], [-10.04, -10.16, 35.03], [-6.19, -2.82, 35.16], [-6.5, -1.36, 34.19], [-2.03, -0.47, 33.58], [-3.89, -2.37, 33.16], [-8.44, -10.61, 32.79], [-7.72, -1.24, 32.13], [-3.74, -0.97, 32.08], [-2.21, -1.55, 30.99], [-5.21, -1.64, 30.98]], "relaxed_positions_A": [[-5.86, -2.78, 7.92], [-3.9, -4.13, 7.9], [-7.81, -5.53, 9.83], [-5.86, -1.38, 9.83], [-5.86, -2.76, 11.79], [-7.82, -4.15, 11.79], [-7.82, -5.53, 13.74], [-5.87, -1.38, 13.74], [-5.87, -2.77, 15.7], [-7.82, -4.15, 15.7], [-7.82, 0.0, 17.65], [-5.87, -1.38, 17.65], [-5.87, -2.77, 19.61], [-7.82, -4.15, 19.61], [-7.82, -5.53, 21.56], [-5.87, -1.38, 21.56], [-5.87, -2.77, 23.52], [-7.82, -4.15, 23.52], [-7.82, -5.46, 25.54], [-5.88, -1.46, 25.55], [-5.9, -2.72, 27.65], [-7.83, -4.23, 27.64], [-7.88, -5.81, 29.52], [-5.65, -1.02, 29.44], [-5.86, -1.89, 6.66], [-3.9, -5.01, 6.69], [-1.95, -2.78, 7.92], [-7.81, -4.13, 7.9], [-3.9, -5.53, 9.83], [-1.95, -1.38, 9.83], [-1.95, -2.76, 11.79], [-3.91, -4.15, 11.79], [-3.91, -5.53, 13.74], [-1.96, -1.38, 13.74], [-1.96, -2.77, 15.7], [-3.91, -4.15, 15.7], [-3.91, 0.0, 17.65], [-1.96, -1.38, 17.65], [-1.96, -2.77, 19.61], [-3.91, -4.15, 19.61], [-3.91, -5.53, 21.56], [-1.96, -1.38, 21.56], [-1.96, -2.77, 23.52], [-3.91, -4.15, 23.52], [-3.91, -5.46, 25.47], [-1.95, -1.46, 25.55], [-1.94, -2.75, 27.65], [-3.94, -4.1, 27.47], [-4.0, -5.7, 29.17], [-2.03, -1.02, 29.41], [-1.95, -1.89, 6.66], [-7.81, -5.01, 6.69], [-5.86, -8.31, 7.92], [-3.9, -9.66, 7.9], [-7.81, -11.06, 9.83], [-5.86, -6.91, 9.83], [-5.86, -8.29, 11.79], [-7.82, -9.68, 11.79], [-3.91, 0.0, 13.74], [-5.87, -6.91, 13.74], [-5.87, -8.3, 15.7], [-7.82, -9.68, 15.7], [-7.82, -5.53, 17.65], [-5.87, -6.91, 17.65], [-5.87, -8.3, 19.61], [-7.82, -9.68, 19.61], [-3.91, 0.0, 21.56], [-5.87, -6.91, 21.56], [-5.87, -8.3, 23.52], [-7.82, -9.68, 23.52], [-3.91, -0.07, 25.45], [-5.85, -6.83, 25.43], [-5.83, -8.34, 27.23], [-7.81, -9.62, 27.28], [-7.76, -10.56, 29.41], [-5.9, -7.14, 29.27], [-5.86, -7.42, 6.66], [-3.9, -10.54, 6.69], [-9.77, -8.31, 7.92], [-7.81, -9.66, 7.9], [-11.72, -11.06, 9.83], [-9.77, -6.91, 9.83], [-9.77, -8.29, 11.79], [-3.91, -9.68, 11.79], [0.0, 0.0, 13.74], [-9.78, -6.91, 13.74], [-9.78, -8.3, 15.7], [-3.91, -9.68, 15.7], [-3.91, -5.53, 17.65], [-9.78, -6.91, 17.65], [-9.78, -8.3, 19.61], [-3.91, -9.68, 19.61], [0.0, 0.0, 21.56], [-9.78, -6.91, 21.56], [-9.78, -8.3, 23.52], [-3.91, -9.68, 23.52], [-7.82, -0.08, 25.43], [-9.78, -6.84, 25.44], [-9.8, -8.34, 27.27], [-3.9, -9.73, 27.33], [-3.88, -10.75, 29.47], [-9.91, -7.04, 29.25], [-9.77, -7.42, 6.66], [-7.81, -10.54, 6.69], [-7.89, -2.48, 50.87], [-8.38, -7.03, 50.87], [-8.13, -4.76, 49.86], [-4.22, -4.76, 49.86], [-2.69, -4.45, 48.97], [-5.75, -5.05, 48.96], [-7.66, -3.25, 47.9], [-8.6, -6.26, 47.9], [-2.27, -2.92, 46.96], [-10.09, -6.6, 46.97], [-2.63, -5.2, 45.95], [-5.82, -4.31, 45.95], [-7.75, -6.17, 44.96], [-8.52, -3.35, 44.96], [-4.22, -4.76, 43.95], [-8.13, -4.76, 43.95], [-6.69, -4.39, 42.98], [-9.57, -5.12, 42.97], [-7.61, -6.96, 41.94], [-8.65, -2.55, 41.94], [-10.08, -6.6, 40.97], [-2.26, -2.91, 40.96], [-6.56, -5.19, 39.96], [-1.88, -4.32, 39.96], [-7.75, -2.48, 38.97], [-8.52, -7.04, 38.97], [-8.13, -4.76, 37.96], [-4.22, -4.76, 37.96], [-2.78, -4.39, 36.99], [-5.66, -5.12, 36.99], [-7.62, -3.22, 36.09], [-8.65, -6.2, 35.91], [-2.33, -2.9, 35.04], [-10.11, -6.6, 34.97], [-2.8, -5.2, 34.05], [-5.81, -4.28, 34.11], [-7.68, -6.09, 32.9], [-8.49, -3.3, 33.38], [-4.49, -4.51, 32.0], [-8.27, -4.58, 32.11], [-6.99, -3.65, 31.27], [-2.06, -4.64, 31.42], [-3.98, -6.17, 50.87], [-4.47, -10.72, 50.87], [-4.22, -8.44, 49.86], [-8.13, -8.44, 49.86], [-6.6, -8.14, 48.97], [-9.66, -8.74, 48.96], [-3.75, -6.93, 47.9], [-4.69, -9.95, 47.9], [-6.18, -6.6, 46.96], [-6.18, -10.29, 46.97], [-6.54, -8.89, 45.95], [-9.73, -8.0, 45.95], [-3.84, -9.85, 44.96], [-4.6, -7.04, 44.96], [-8.13, -8.45, 43.95], [-4.22, -8.44, 43.95], [-10.6, -8.08, 42.98], [-5.66, -8.81, 42.97], [-11.52, -10.65, 41.94], [-4.73, -6.24, 41.94], [-6.17, -10.29, 40.97], [-6.17, -6.6, 40.96], [-10.47, -8.88, 39.96], [-5.79, -8.01, 39.96], [-3.84, -6.17, 38.97], [-4.6, -10.72, 38.97], [-4.22, -8.45, 37.96], [-8.13, -8.44, 37.96], [-6.69, -8.08, 36.99], [-9.57, -8.81, 36.99], [-3.74, -7.08, 35.89], [-4.72, -9.99, 35.77], [-6.19, -6.56, 34.96], [-6.19, -10.26, 34.84], [-6.53, -8.78, 33.94], [-9.67, -7.95, 33.89], [-3.77, -9.78, 32.62], [-4.45, -7.06, 32.47], [-7.95, -8.32, 31.91], [-3.99, -8.47, 31.49], [-10.16, -8.02, 30.67], [-5.71, -8.22, 30.56], [-7.89, -9.85, 50.87], [-4.47, -3.35, 50.87], [-4.22, -1.07, 49.86], [-8.13, -1.07, 49.86], [-6.6, -0.76, 48.97], [-1.84, -1.37, 48.96], [-7.66, -10.62, 47.9], [-4.69, -2.57, 47.9], [-10.09, -10.29, 46.96], [-6.18, -2.92, 46.97], [-6.54, -1.52, 45.95], [-1.91, -0.63, 45.95], [-3.84, -2.48, 44.96], [-8.52, -10.72, 44.96], [-8.13, -1.07, 43.95], [-4.22, -1.07, 43.95], [-2.78, -0.7, 42.98], [-5.66, -1.43, 42.97], [-3.7, -3.28, 41.94], [-8.65, -9.92, 41.94], [-6.17, -2.92, 40.97], [-10.09, -10.29, 40.96], [-2.65, -1.51, 39.96], [-5.79, -0.64, 39.96], [-7.75, -9.85, 38.97], [-4.6, -3.35, 38.97], [-4.22, -1.07, 37.96], [-8.13, -1.07, 37.96], [-6.69, -0.7, 36.99], [-1.75, -1.43, 36.99], [-7.61, -10.67, 35.82], [-4.73, -2.56, 36.07], [-10.05, -10.2, 34.92], [-6.19, -2.87, 35.11], [-6.5, -1.41, 34.14], [-2.04, -0.52, 33.63], [-3.86, -2.45, 33.15], [-8.46, -10.6, 32.81], [-7.76, -1.33, 32.08], [-3.79, -0.99, 32.13], [-2.26, -1.61, 30.97], [-5.28, -1.62, 31.0]], "largest_force_eV_per_A": 0.048}, "notes_on_the_results": {"warnings": ["Alone, the slab of SiGe has states deep in its gap, as a face that isn't fully reconstructed does. Its bare levels, the dipole and the work may therefore be far from a real surface's, and so may the line-up where the crystals hardly bond.", "The joined cell has next to no gap in r²SCAN, so the offsets depend on how the states there are filled."]}, "run_times": ["structure search with the learned potential PET-MAD and D3 (230 atoms): 1,071 s on 16 vCPUs (AMD EPYC).", "r²SCAN+rVV10 potentials and edges of a bulk crystal in our DFT code, 2 runs (2 to 12 atoms): 3 to 10 s each on 16 vCPUs (AMD EPYC, Intel Xeon).", "HSE06 band edges of a bulk crystal in our DFT code, 2 runs (2 to 12 atoms): 4 to 11 s each on 16 vCPUs (AMD EPYC).", "r²SCAN+rVV10 relaxation of a slab in our DFT code, 3 runs (104 to 230 atoms): 94 to 1,786 s each on 16 vCPUs (AMD EPYC).", "r²SCAN+rVV10 single point of a slab in our DFT code, 3 runs (104 to 230 atoms): 89 to 460 s each on 16 vCPUs (AMD EPYC)."]}